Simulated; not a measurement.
{"formula": "FrLiCdO2", "space_group": "C2/m", "property": "Bader charges", "method": {"name": "r²SCAN, with Bader's analysis of the density", "program": "our DFT code", "known_error": "In our tests on over 100 crystals, our DFT code's and VASP's mean charges of an element differed by 0.01 e in the median, and by about 0.3 e at most, in perchlorates, where our DFT code's match a calculation with all the electrons."}, "notes": ["Sites are numbered by element in the order of the structure's list, and are given only where an element's atoms differ by 0.05 e or more.", "A Bader charge is not an oxidation state: in a salt it's usually smaller, and in an alloy it also counts how the atoms share the space.", "Our own script averages the atoms' charges, and gives any maximum of the density on a bond between two like atoms of a non-metal or metalloid to those atoms.", "The values leave out spin–orbit coupling.", "The remaining notes are on the crystal's structure and ground state.", "Nearly all the compounds of Fr from which the hull is built are copies of like elements' compounds, so a missing competing phase is likelier than usual.", "The gap of an oxide of Zn, Cd, In or tetravalent Sn in r²SCAN is often half the real one."], "structure": {"cell": {"a": 11.558, "b": 3.726, "c": 8.587, "beta": 101.35}, "sites": [["Fr", "4i", 0.1581, 0, 0.1476], ["Li", "4i", 0.1886, 0, 0.5432], ["Cd", "4i", 0.4524, 0, 0.3307], ["O", "4i", 0.1308, 0, 0.7653], ["O", "4i", 0.3605, 0, 0.5503]], "relaxed_in": "r²SCAN", "starting_structure": "a guess, made by putting other elements into another crystal's structure, with its cell estimated from like compounds, by learned potentials and a fit to DFT's volumes"}, "values": {"mean_charges_e": {"Fr": 0.8, "Li": 0.89, "Cd": 1.07, "O": -1.38}, "charges_of_unlike_sites_e": {"O1": -1.33, "O2": -1.43}, "mean_basin_volumes_Å3": {"Fr": 35.9, "Li": 3.2, "Cd": 17.9, "O": 16.8}}, "ground_state": {"method": "r²SCAN", "program": "our DFT code", "energy_above_hull_meV_per_atom": 0, "magnetic_order": "none"}, "run_times": {"this_property": ["Our DFT code, r²SCAN single point with Bader charges (10 atoms, 200 k-points): 25 s on 4 vCPUs (Intel Xeon)."]}}